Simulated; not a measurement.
{"series": "Adsorption of the methylaluminium chlorides on Cu(100), with half a layer of Cl in fourfold hollows (c(2×2))", "what_changes": "the number of Cl", "about": "These values are gathered from the members' own records, and the series may have further members that aren't given here. A pair of members is compared in the methods that have both. The methods disagree on it if two put it in opposite orders, each by more than any stated margin, and it's otherwise too close to tell if one is within that margin. Signs are counted likewise. A percentage is null where the mean size is within the margin. Agreement between methods doesn't show that they're right.", "quantities": [{"quantity": "adsorption energy, in eV", "methods_and_checks": ["Plane-wave PAW DFT, with one adsorbate in a periodic slab's cell. A learned potential proposed the poses, r²SCAN+rVV10 relaxed the best, and the other functionals took its lowest structure, which they relaxed again on metals and left as it was elsewhere, so another form may be lower in them. Each value is for the lowest structure found in which the adsorbate stays whole, counted from the clean slab and the free adsorbate, and is negative for binding. A member that reacted in every start, or in effect in its lowest structure, is missing. Reactions weren't searched for and no barrier was calculated, so a member with no remark on a lower product may be only metastable too. Members can also differ in their cell, as each one's coverage shows, and unlike surfaces in their slab's thickness and in how fully they're ended."], "members": [{"member": "AlMe3", "note": "1.0 per nm²; Al partly bonded to the surface's Cl at 2.75 Å; counted from the monomer, though its vapour can be largely dimers; its class is unchecked against measurements; its own record has a doubt", "r²SCAN+rVV10": -0.51, "rev-vdW-DF2": -0.46, "vdW-DF2": -0.46}, {"member": "AlMe2Cl", "note": "1.0 per nm²; Al partly bonded to the surface's Cl at 2.64 Å; counted from the monomer, though its vapour can be largely dimers; its class is unchecked against measurements; its own record has a doubt", "r²SCAN+rVV10": -0.57, "rev-vdW-DF2": -0.51, "vdW-DF2": -0.5}, {"member": "AlCl3", "note": "1.0 per nm²; Al bonded to the surface's Cl at 2.44 Å; counted from the monomer, though its vapour can be largely dimers; its class is unchecked against measurements; its own record has a doubt", "r²SCAN+rVV10": -0.7, "rev-vdW-DF2": -0.61, "vdW-DF2": -0.57}], "agreement": {"margin": 0.05, "all methods": {"on_each_member's_sign": {"agree": 3, "disagree": 0}, "on_each_pair's_order": {"agree": 2, "disagree": 0, "too_close_to_tell": 1}}, "rev-vdW-DF2 against r²SCAN+rVV10": {"on_each_member's_sign": {"agree": 3, "disagree": 0}, "on_each_pair's_order": {"agree": 2, "disagree": 0, "too_close_to_tell": 1}, "mean_difference": 0.0667, "mean_absolute_difference_as_percent_of_the_mean_size": 11.2, "mean_absolute_difference_in_changes_between_members_as_percent_of_their_mean_size": 21.1}, "vdW-DF2 against r²SCAN+rVV10": {"on_each_member's_sign": {"agree": 3, "disagree": 0}, "on_each_pair's_order": {"agree": 2, "disagree": 0, "too_close_to_tell": 1}, "mean_difference": 0.0833, "mean_absolute_difference_as_percent_of_the_mean_size": 14.0, "mean_absolute_difference_in_changes_between_members_as_percent_of_their_mean_size": 42.1}}}]}